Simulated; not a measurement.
{"property": "cleavage with guests", "host": "Al", "host_structure": "fcc", "plane": "(1 1 1)", "guest": "Y on Al sites", "coverage": "3.63 per nm², which is 1 in 4 of the plane's own cells", "series": ["The cleavage of fcc Al on (1 1 1), with guests on Al sites, 1 in 4 cells", "The cleavage of fcc Al on (1 1 1), with Y on Al sites"], "definition": "The guests lie in an ordered sheet at the cut. The work of separation is the energy to part the crystal at a cut, per unit area, and so is the sum of the two new faces' energies. The rigid one moves the two sides apart with no atom relaxed, and the traction is its slope with the opening. The relaxed work's change for each guest is the guest's energy on the new face less that in the crystal, which is the segregation energy in Rice and Wang's theory of embrittlement. A negative one weakens the crystal. The number of guests is fixed, as in a fast fracture, and every cell is neutral. The relaxed work takes them from their lowest form in the crystal to their lowest on a face, and the rigid one parts the crystal as it has relaxed around them. The rigid values are those of one cut. The cut one layer further along, or one that leaves the guests on the other half, can be weaker. Other defects of the same atoms in the crystal, such as an interstitial guest beside a vacancy, weren't searched, and may be lower. The z axis is the plane's normal, so a slab's upper face is (1 1 1).", "method": "r²SCAN in VASP 6.6.1 (a patched build), on 28 sites that are 16.1 Å thick, in a cell of 5.64 × 5.64 Å at 60°, with about 12.5 Å of vacuum once they're apart. The learned potential PET-MAD ranked the plane's cuts, of which r²SCAN's lowest was taken, and searched the clean faces for a reconstruction in this cell. It then relaxed the guest from the faces' outermost Al sites, and from each sort of Al site in the crystal, in 22 relaxations. r²SCAN relaxed the lowest forms, and every value and structure here is DFT's. In the crystal the plane's lattice and the cell's lean were held, and its height relaxed on the coarser mesh, so the traction at no opening isn't quite zero. Moments were tried with the guest in the crystal and on a face. Proposed forms in which a layer peels off, or a whole dense plane of a clean face slides onto other sites, were left out, since in a metastable crystal they begin another phase. The slab's middle, with 4 of its atoms, was held as in the crystal. The rest was relaxed on 48 k-points, and the energy is on 121 k-points, with Methfessel–Paxton smearing of 0.4 eV and, where its faces differ, a dipole correction. A relaxation had that only if the slab has a gap and its two vacuum levels differ by over 1 eV. The closed cell has the same points in the plane, and its cut was opened by lengthening its third vector, with fewer points along that as it opens, which can move the curve's tail by up to 3% of the work. All values are from plane waves to 600 eV and the PAW datasets Al and Y_sv. Stresses were corrected for the basis's Pulay stress. The clean cells were run without spin. PBEsol, RPBE and r²SCAN+rVV10 repeated the key energies, and the traction at r²SCAN's peak, as single points on its structures, strained to their own lattices, but for r²SCAN+rVV10, which is on r²SCAN's. The other functionals had the starting moments of r²SCAN's magnetic states, and tried no others. Bader's charges are from critic2. Neighbours are listed out to 3.44 Å, or to 1.22 times the nearest one's distance if that is more, and gaps are those on the k-mesh. There is no spin–orbit coupling, zero-point motion or temperature.", "known_errors": "On the cases calculated so far, the main method missed its check against published measurements, most of them taken from abstracts or at second hand: against solutes' measured enthalpies of segregation to elements' surfaces, the sign was right in 63 of 69. The size was off by 85% (0.33 eV) at the median of 30, and typically 1.7 times the measured one, and the order was right in 87% of the pairs whose measurements differ by over 30%. In a few tests, a finer k-mesh, a thicker slab or single points in a second code, our DFT code, moved a guest's change in the relaxed work by about 0.01 eV, or under 1% of its cell's work. A harder search of 9 random cases moved none by over 0.01 eV. Those forms are included, but a face, or a guest on a site, may have a lower one too. The changes in the rigid work and the traction depend far more on the guest's form, and on how it lies to the cut: with N in AlN, two equally low forms give the first as 0.0 and −1.0 eV. ", "change_in_the_relaxed_work_eV_per_guest": {"r2SCAN": -0.48, "PBEsol": -0.15, "RPBE": -0.26, "r2SCAN+rVV10": -0.46}, "agreement_on_that_change": "The methods agree on the sign. They span 0.33 eV, or 98% of their mean size.", "change_in_the_relaxed_work_percent": {"r2SCAN": -14.9, "PBEsol": -4.5, "RPBE": -9.6, "r2SCAN+rVV10": -12.1}, "change_in_the_rigid_work_eV_per_guest": {"r2SCAN": -0.11, "PBEsol": 0.05, "RPBE": -0.03, "r2SCAN+rVV10": -0.09}, "change_in_the_peak_traction_percent": {"r2SCAN": -8.8, "PBEsol": 3.4, "RPBE": -1.6, "r2SCAN+rVV10": -7.6}, "agreement_on_the_traction's_change": "The methods disagree on the sign. They span 12.2 percentage points, or 228% of their mean size.", "relaxed_work_of_separation_J_per_m2": {"with_guests": {"r2SCAN": 1.609, "PBEsol": 1.866, "RPBE": 1.369, "r2SCAN+rVV10": 1.936}, "clean": {"r2SCAN": 1.89, "PBEsol": 1.954, "RPBE": 1.514, "r2SCAN+rVV10": 2.2}}, "peak_traction_GPa": {"with_guests": {"r2SCAN": 12.4, "PBEsol": 12.6, "RPBE": 10.6, "r2SCAN+rVV10": 12.9}, "clean": {"r2SCAN": 13.6, "PBEsol": 12.1, "RPBE": 10.8, "r2SCAN+rVV10": 14.0}}, "cut": {"bonds_broken_in_the_cell": "12 Al–Al of 2.82 Å", "outermost_atoms": "4 Al on both faces", "gap_between_its_atomic_planes_ang": 2.3}, "perfect_crystal_r2SCAN": {"space_group": "Fm-3m (225)", "conventional_cell_to_which_the_indices_refer": {"a_ang": 3.988}, "atoms": [{"element": "Al", "neighbours_ang": "12 Al at 2.820", "bader_charge_e": 0.0}]}, "guest_in_the_crystal_r2SCAN": {"distance_from_the_cut's_middle_ang": 1.24, "neighbours_ang": "6 Al at 2.820, 6 Al at 2.979", "bader_charge_e": 1.09, "expansion_along_the_normal_on_the_coarser_mesh_ang": 0.3, "that_on_the_finer_mesh_estimated_from_its_remaining_stress_ang": 0.37, "starts_on_the_coarser_mesh": [{"start": "one of the search's", "ended": "as the one given"}], "structure": {"cell_ang": [[5.64, 0.0, 0.0], [2.82, 4.884, 0.0], [-2.82, -1.628, 16.422]], "atoms_ang": ["Al 1.410 0.814 1.197", "Al 2.812 1.624 3.577", "Al 4.230 2.442 5.869", "Al 5.639 3.256 8.188", "Al 7.050 4.070 10.471", "Al 8.440 4.873 12.769", "Al 2.800 3.268 1.307", "Al 4.230 4.079 3.577", "Al 5.639 4.885 5.888", "Al 7.050 5.699 8.188", "Al 8.452 6.517 10.498", "Al 9.870 7.349 12.769", "Al 11.280 8.141 15.249", "Al 4.230 0.791 1.307", "Al 5.648 1.624 3.577", "Al 7.050 2.441 5.888", "Al 8.461 3.256 8.188", "Al 9.870 4.061 10.498", "Al 11.300 4.873 12.769", "Al 12.690 5.699 15.249", "Al 5.660 3.268 1.307", "Al 7.050 4.070 3.605", "Al 8.461 4.885 5.888", "Al 9.870 5.699 8.207", "Al 11.288 6.517 10.498", "Al 12.690 7.327 12.879", "Al 14.100 8.141 15.249", "Y 9.870 5.699 15.249"]}}, "guest_on_a_face_r2SCAN": {"face": "upper", "height_over_the_host's_outermost_atom_ang": 0.67, "neighbours_ang": "6 Al at 2.899, 3 Al at 3.318", "bader_charge_e": 1.28, "work_function_eV": {"upper_face": 2.78, "lower_face": 4.06}, "starts_on_the_coarser_mesh": [{"start": "one of the search's", "ended": "as the one given"}], "structure": {"cell_ang": [[5.64, 0.0, 0.0], [2.82, 4.884, 0.0], [0.0, 0.0, 26.3]], "atoms_ang": ["Al 1.409 0.812 6.213", "Al 2.819 1.626 8.536", "Al 4.229 2.440 10.837", "Al 5.639 3.254 13.158", "Al 7.049 4.068 15.484", "Al 8.474 4.891 17.791", "Al 2.821 3.253 6.212", "Al 4.229 4.068 8.536", "Al 5.637 4.884 10.840", "Al 7.049 5.696 13.158", "Al 8.467 6.506 15.462", "Al 9.869 7.307 17.791", "Al 11.298 8.127 20.021", "Al 4.229 0.814 6.212", "Al 5.640 1.626 8.536", "Al 7.049 2.437 10.840", "Al 8.459 3.254 13.158", "Al 9.869 4.077 15.462", "Al 11.264 4.891 17.791", "Al 12.689 5.718 20.021", "Al 5.637 3.253 6.212", "Al 7.049 4.068 8.537", "Al 8.462 4.884 10.840", "Al 9.869 5.696 13.158", "Al 11.271 6.506 15.462", "Al 12.689 7.324 17.713", "Al 14.080 8.127 20.021", "Y 9.869 5.696 20.692"]}}, "clean_slab_r2SCAN": {"work_function_eV": 4.08, "largest_move_from_the_crystal's_sites_ang": 0.04}, "rigid_opening_with_guests_r2SCAN": {"columns": ["opening_ang", "energy_J_per_m2", "traction_GPa"], "rows": ["0 | 0.0 | -0.72", "0.25 | 0.132 | 9.73", "0.45 | 0.358 | 12.3", "0.51 | 0.431 | 12.4", "0.65 | 0.602 | 12.0", "0.9 | 0.879 | 10.2", "1.4 | 1.29 | 6.26", "2.2 | 1.621 | 2.56", "apart | 1.826 | –"]}, "rigid_opening_clean_r2SCAN": {"columns": ["opening_ang", "energy_J_per_m2", "traction_GPa"], "rows": ["0 | 0.0 | 0.33", "0.25 | 0.172 | 11.3", "0.45 | 0.427 | 13.6", "0.65 | 0.695 | 12.9", "0.9 | 0.986 | 10.3", "1.4 | 1.387 | 5.84", "2.2 | 1.692 | 2.41", "apart | 1.893 | –"]}, "run_times": ["r²SCAN relaxation of the crystal, in VASP (1 atoms): 97 s on 16 vCPUs (AMD EPYC).", "a search of cuts and their faces on the learned potential PET-MAD (7 atoms): 77 s on 16 vCPUs (AMD EPYC).", "r²SCAN relaxation of a slab, in VASP (7 atoms): 46 s on 16 vCPUs (AMD EPYC).", "r²SCAN relaxation of a slab, from a shake, in VASP (7 atoms): 198 s on 16 vCPUs (AMD EPYC).", "a search of faces in a wider cell on the learned potential PET-MAD (28 atoms): 206 s on 16 vCPUs (AMD EPYC).", "r²SCAN relaxation of a slab, in VASP, 2 runs (28 atoms): 111 to 230 s each on 32 vCPUs (AMD EPYC).", "r²SCAN relaxation of a slab, from a shake, in VASP (28 atoms): 769 s on 32 vCPUs (AMD EPYC).", "a search of a guest's sites on the learned potential PET-MAD (28 atoms): 89 s on 16 vCPUs (AMD EPYC).", "r²SCAN single point of the closed cell, in VASP, 3 runs (28 atoms): 97 to 384 s each on 32 vCPUs (AMD EPYC, Intel Xeon).", "r²SCAN single point of a slab, in VASP, 4 runs (28 atoms): 180 to 741 s each on 32 vCPUs (AMD EPYC).", "r²SCAN single point of a partly opened cut, in VASP, 13 runs (28 atoms): 187 to 448 s each on 32 vCPUs (AMD EPYC, Intel Xeon).", "PBEsol relaxation of the crystal, in VASP (1 atoms): 20 s on 16 vCPUs (AMD EPYC).", "PBEsol single point of the closed cell, in VASP, 2 runs (28 atoms): 82 to 165 s each on 32 vCPUs (AMD EPYC, Intel Xeon).", "PBEsol single point of a slab, in VASP, 4 runs (28 atoms): 73 to 102 s each on 32 vCPUs (AMD EPYC, Intel Xeon).", "PBEsol single point of a partly opened cut, in VASP, 2 runs (28 atoms): 100 to 111 s each on 32 vCPUs (AMD EPYC).", "RPBE relaxation of the crystal, in VASP (1 atoms): 23 s on 16 vCPUs (AMD EPYC).", "RPBE single point of the closed cell, in VASP, 2 runs (28 atoms): 101 to 148 s each on 32 vCPUs (AMD EPYC).", "RPBE single point of a slab, in VASP, 4 runs (28 atoms): 60 to 158 s each on 32 vCPUs (AMD EPYC).", "RPBE single point of a partly opened cut, in VASP, 2 runs (28 atoms): 137 to 197 s each on 32 vCPUs (AMD EPYC).", "r²SCAN+rVV10 single point of the closed cell, in VASP, 2 runs (28 atoms): 144 to 307 s each on 32 vCPUs (AMD EPYC, Intel Xeon).", "r²SCAN+rVV10 single point of a slab, in VASP, 4 runs (28 atoms): 183 to 363 s each on 32 vCPUs (AMD EPYC).", "r²SCAN+rVV10 single point of a partly opened cut, in VASP, 2 runs (28 atoms): 337 to 382 s each on 32 vCPUs (AMD EPYC).", "r²SCAN trial of moments, in VASP, 2 runs (28 atoms): 354 to 598 s each on 32 vCPUs (AMD EPYC).", "r²SCAN relaxation of the crystal with its guest, in VASP (28 atoms): 275 s on 32 vCPUs (AMD EPYC)."]}